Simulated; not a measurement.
{"material": "P-31m Ta₂N(0001) on I4₁/amd ThSiO₄(110)", "family": "metals on semiconductors and insulators", "design": {"substrate": "ThSiO4", "film": "Ta2N", "fit": 1}, "method": "One abrupt interface between two stoichiometric slabs in vacuum, at 0 K, with the film strained to the substrate. Indices are on the axes of each space group's standard setting. Each crystal was relaxed beforehand in r²SCAN+rVV10 in VASP. The learned potential PET-MAD ranked its faces and endings, and with D3 chose the arrangement, and but for magnetic metals and some other magnets set the film's thinning and inner displacements and each slab's far face, which DFT holds as they are. r²SCAN+rVV10 in our DFT code (PAW, 480 eV, dipole correction) relaxed up to 6 Å on each side of the interface, and the same atoms of each slab alone, for up to three pairs of endings. The values are those of the pair with the highest work of separation less the cost of its two cuts, which is the potential's less what the bare slabs gain in DFT. Band edges are those of the unstrained bulk crystals in HSE06, plus any spin–orbit shift from r²SCAN in VASP, lined up by the atoms' potentials in each slab's middle, and followed to the interface along any field there.", "check_against_measurements": {"summary": "The barriers were compared with published measurements on 249 pairs, whatever face was measured and with a pair's two barriers related by its measured gap, and were 0.45 eV off for electrons and 0.53 for holes (root mean square), with the largest misses on wide gaps. Their differences between two substrates under one metal beat predicting none, though for electrons only narrowly without the gaps of over 5 eV, but those between two metals on one substrate didn't: they were 0.44 eV off against 0.38, though 70% of those measured at 0.2 eV or more had the right sign. The works were compared with those of 62 pairs, mostly from liquid drops on ceramics or glass and then raised by 28% (the median by which the solid metals' calculated surface energies exceed their liquids' measured surface tensions), and were 0.76 J/m² too high on average, most of all on nitrides, SiC and diamond, and their differences were worse than predicting none (1.04 against 0.54 J/m²). The dipole is unchecked. Where two metals' barriers were calculated to differ by 0.65 eV or more, the measured difference was typically a third of that, so a ranking of metals is the calculation's, and may not hold in real contacts. The 25 electron barriers that were calculated at 0.6 eV or less, with 1.5 eV or more for holes, were 0.5 eV too low on average. About a fifth of the library was added after this comparison: most of its magnets, ordered alloys and semimetals, every crystal of over 24 atoms, and those with Pr, Nd or a noble gas. Eleven electron barriers with those metals, seven of them Cr's, were then 0.77 eV off, or 0.43 without Cr on BN, which was 2.2 eV too low. Three more were stopped unfinished.", "properties": {"electron barrier": {"bar": "missed, with an error in a change of substrate of 0.63 eV, against a bar of 0.40 and 1.31 for predicting no change", "least_change_taken_as_resolved": "0.65 eV"}, "hole barrier": {"bar": "missed, with an error in a change of substrate of 0.80 eV, against a bar of 0.40 and 1.71 for predicting no change", "least_change_taken_as_resolved": "0.8 eV"}}, "failed": {"a barrier's change between two metals on one substrate": "an error of 0.44 eV, against a bar of 0.40 and 0.38 for predicting no change", "work of separation": "an error in a change of 1.04 J/m², against a bar of 0.45 and 0.54 for predicting no change"}}, "known_limit": "Against measurements of liquid metals on crystals with a gap, this method's works of separation did worse than predicting no change. They are those of ideal, clean faces, and can be many times the measured ones, above all on diamond, SiC and nitrides. Our DFT code often warns that a k-mesh, which is shifted off Γ, lacks the crystal's symmetry. For 107 bulk crystals with that warning, the HSE06 gaps were within 0.1 eV of VASP's. Its effect on the slabs is untested.", "warnings": ["Nothing tests how far the two crystals would react in time, or whether this interface could be grown. Other faces, endings or oxygen contents can give very different values."], "substrate": {"formula": "ThSiO4", "space_group": "I4_1/amd", "lattice_lengths_A": [7.125, 7.125, 6.331], "face": "(110)", "cells_in_the_ending": 1, "outer_planes_before_relaxing": "O₂, ThSi at 0.9 Å, O₂ at 1.8 Å, O₂ at 2.5 Å", "on_the_relaxed_bare_face": "each element's outermost atom lies at a depth of 0.0 Å for O, 0.8 Å for Si and 1.0 Å for Th", "hse06_gap_eV": 6.8, "r2scan_rvv10_gap_without_spin_orbit_coupling_eV": 5.6, "spin_orbit_coupling_included": true, "bare_ionisation_energy_eV": 8.49, "bare_electron_affinity_eV": 1.68}, "film": {"formula": "Ta2N", "space_group": "P-31m", "lattice_lengths_A": [5.279, 5.279, 4.923], "face": "(0001)", "cells_in_the_ending": 1, "outer_planes_before_relaxing": "Ta₃, N at 1.2 Å, Ta₃ at 2.4 Å", "on_the_relaxed_bare_face": "each element's outermost atom lies at a depth of 0.0 Å for Ta and 1.3 Å for N", "note": "The lattice lengths are the unstrained crystal's, and the bare levels the strained film's.", "bare_work_function_eV": 4.87}, "fit": "4 cells of Ta₂N(0001) on 3 of ThSiO₄(110), with [2-1-10] along [1-10], in 95.7 Å² and 252 atoms; the film is strained by +3.9% and −4.6% in the plane and +1.1% along its normal", "values": {"electron_barrier_eV": 1.97, "hole_barrier_eV": 4.83, "work_of_separation_J_per_m2": 2.07, "shortest_distance_across_A": 2.0, "interface_dipole_eV": 1.21}, "standard_errors": {}, "definitions": {"electron_barrier_eV": "The substrate's conduction edge less the Fermi level.", "hole_barrier_eV": "The Fermi level less the substrate's valence edge.", "work_of_separation_J_per_m2": "The energy to part the interface into two relaxed slabs, with the film still strained.", "shortest_distance_across_A": "The shortest distance between an atom of the substrate and one of the film.", "interface_dipole_eV": "How far joining raises the film's levels against the substrate's, from where a common vacuum level puts them."}, "search": ["the learned potential PET-MAD, with D3's dispersion, relaxed 32 placings of 3 pairs of endings, and has a work of separation of 2.41 J/m² for this one", "ThSiO₄ ends, before relaxing and in one cell of its face, in O₂, ThSi at 0.9 Å, O₂ at 1.8 Å, O₂ at 2.5 Å", "Ta₂N ends, before relaxing and in one cell of its face, in Ta₃, N at 1.2 Å, Ta₃ at 2.4 Å"], "other_endings": ["in the same DFT with Ta₂N ending in N, Ta₃ at 1.2 Å, N at 2.5 Å (the cut goes through a plane of N₂, and leaves it partly filled, with N), which ranks 0.18 J/m² behind: electron barrier 1.98 eV, hole barrier 4.82 eV, dipole +1.18 eV and work of separation 1.65 J/m², with a bare work function of 4.85 eV for Ta₂N and Ta–O nearest across (its joined cell's furthest atom, of N, moved 1.74 Å; less sure, for a rearranged joined cell and the start of a reaction or of mixing)", "in the same DFT with Ta₂N ending in N₂, Ta₃ at 1.2 Å, N at 2.5 Å, which ranks 1.21 J/m² behind: electron barrier 2.71 eV, hole barrier 4.09 eV, dipole +0.51 eV and work of separation 0.87 J/m², with a bare work function of 4.90 eV for Ta₂N and Ta–O nearest across (its joined cell's furthest atom, of O, moved 0.83 Å)"], "bonding": "shortest distance across 2.00 Å (Ta–O, the film's atom first); contacts within 1.17 times their covalent radii and 0.7 Å of both atoms' shortest: Ta–O 6.3 per nm² at 2.00–2.07 Å, Ta–Th 6.3 per nm² at 3.40–3.51 Å", "structure": {"cell_A": [[-8.531, 5.36, 0.0], [-0.786, -10.721, 0.0], [0.0, 0.0, 48.0]], "symbols": "O O Th Si O O O O Th Si O O O O Th Si O O O O Th Si O O O O Th Si O O O O Th Si O O O O Th Si O O O O Th Si O O O O Th Si O O O O Th Si O O O O Th Si O O O O Th Si O O O O Th Si O O O O Th Si O O O O Th Si O O O O Th Si O O O O Th Si O O O O Th Si O O O O Th Si O O O O Th Si O O O O Th Si O O O O Th Si O O O O Th Si O O O O Th Si O O N N Ta Ta Ta N Ta Ta Ta N N Ta Ta Ta N Ta Ta Ta N N Ta Ta Ta N Ta Ta Ta N N Ta Ta Ta N Ta Ta Ta N N Ta Ta Ta N Ta Ta Ta N N Ta Ta Ta N Ta Ta Ta N N Ta Ta Ta N Ta Ta Ta N N Ta Ta Ta N Ta Ta Ta N N Ta Ta Ta N Ta Ta Ta N N Ta Ta Ta N Ta Ta Ta N N Ta Ta Ta N Ta Ta Ta N N Ta Ta Ta N Ta Ta Ta", "substrate_atoms": 144, "positions_from_the_learned_potential_A": [[-7.32, 1.27, 6.61], [-4.57, -1.27, 6.6], [-8.92, -0.0, 7.57], [-4.66, -2.68, 7.42], [-8.61, 2.39, 8.36], [-3.29, -2.38, 8.36], [-2.03, -4.98, 9.14], [-1.34, -0.38, 9.15], [-1.68, -2.68, 10.01], [-3.37, -5.36, 10.02], [-3.56, -4.01, 10.91], [-8.34, 4.01, 10.91], [-2.78, -1.36, 11.63], [-0.59, -4.0, 11.64], [-4.66, -2.68, 12.52], [-8.92, 0.0, 12.52], [-4.29, -0.41, 13.41], [-7.61, 0.41, 13.41], [-0.37, -2.27, 14.15], [-2.99, -3.09, 14.15], [-3.37, -5.36, 15.04], [-1.68, -2.68, 15.04], [-1.88, -1.32, 15.93], [-1.48, -4.04, 15.93], [-7.04, 1.32, 16.67], [-4.86, -1.32, 16.67], [-0.39, -5.36, 17.56], [-4.66, -2.68, 17.56], [-8.55, 2.27, 18.45], [-3.35, -2.27, 18.45], [-2.06, -4.95, 19.18], [-1.31, -0.41, 19.18], [-1.68, -2.68, 20.08], [-3.37, -5.36, 20.08], [-3.57, -4.01, 20.97], [-8.33, 4.01, 20.97], [-2.76, -1.36, 21.75], [-0.61, -4.01, 21.74], [-4.65, -2.68, 22.54], [-0.4, -5.36, 22.62], [-4.28, -0.44, 23.53], [-7.63, 0.44, 23.52], [-0.39, -2.16, 24.15], [-2.98, -3.17, 24.18], [-3.37, -5.36, 25.07], [-1.67, -2.68, 25.02], [-1.98, -1.33, 25.88], [-1.29, -4.03, 25.84], [-2.16, -9.45, 6.61], [-7.16, 4.09, 6.6], [-2.97, -0.0, 7.57], [-7.24, 2.68, 7.42], [-3.44, -8.33, 8.36], [-5.88, 2.98, 8.36], [-4.61, 0.38, 9.14], [-4.71, -5.74, 9.15], [-5.05, -8.04, 10.01], [-5.95, 0.0, 10.02], [-6.14, 1.35, 10.91], [-3.18, -6.71, 10.91], [-6.15, -6.72, 11.63], [-3.17, 1.36, 11.64], [-7.24, 2.68, 12.52], [-2.97, 0.0, 12.52], [-7.65, -5.77, 13.41], [-1.66, 0.41, 13.41], [-3.74, -7.63, 14.15], [-5.58, 2.27, 14.15], [-5.95, 0.0, 15.04], [-5.05, -8.04, 15.04], [-5.25, -6.68, 15.93], [-4.07, 1.32, 15.93], [-1.88, -9.4, 16.67], [-7.44, 4.04, 16.67], [-2.97, 0.0, 17.56], [-7.24, 2.68, 17.56], [-3.39, -8.45, 18.45], [-5.93, 3.09, 18.45], [-4.64, 0.41, 19.18], [-4.68, -5.77, 19.18], [-4.27, 2.68, 20.08], [-5.95, 0.0, 20.08], [-6.15, 1.36, 20.97], [-3.17, -6.71, 20.97], [-6.13, -6.71, 21.74], [-3.19, 1.35, 21.74], [-7.25, 2.68, 22.54], [-2.97, -0.0, 22.63], [-7.64, -5.8, 23.54], [-1.68, 0.44, 23.54], [-3.77, -7.53, 24.13], [-5.58, 2.19, 24.16], [-5.96, -0.0, 25.06], [-5.06, -8.04, 24.98], [-5.38, -6.69, 25.85], [-3.92, 1.32, 25.81], [-4.74, -4.09, 6.61], [-1.99, -6.63, 6.6], [-6.34, -5.36, 7.57], [-2.08, -8.04, 7.42], [-6.03, -2.97, 8.36], [-0.71, -7.74, 8.36], [-7.98, -4.98, 9.14], [-7.29, -0.38, 9.15], [-7.63, -2.68, 10.01], [-9.32, -5.36, 10.02], [-0.98, -9.37, 10.91], [-5.76, -1.35, 10.91], [-8.73, -1.36, 11.63], [-6.53, -4.0, 11.64], [-2.08, -8.04, 12.52], [-6.34, -5.36, 12.52], [-1.7, -5.77, 13.41], [-5.03, -4.95, 13.41], [-6.32, -2.27, 14.15], [-8.94, -3.09, 14.15], [-0.79, -10.72, 15.04], [-7.63, -2.68, 15.04], [-7.83, -1.32, 15.93], [-7.43, -4.04, 15.93], [-4.46, -4.04, 16.67], [-2.28, -6.68, 16.67], [-6.34, -5.36, 17.56], [-2.08, -8.04, 17.56], [-5.97, -3.09, 18.45], [-0.77, -7.63, 18.45], [-8.01, -4.95, 19.18], [-7.26, -0.41, 19.18], [-7.63, -2.68, 20.08], [-0.79, -10.72, 20.08], [-0.99, -9.37, 20.96], [-5.75, -1.35, 20.97], [-8.71, -1.36, 21.74], [-6.56, -4.0, 21.75], [-2.08, -8.05, 22.54], [-6.35, -5.36, 22.63], [-1.69, -5.8, 23.53], [-5.05, -4.91, 23.54], [-6.34, -2.18, 24.16], [-8.93, -3.2, 24.15], [-9.31, -5.36, 25.09], [-7.64, -2.69, 25.0], [-8.01, -1.33, 25.81], [-7.3, -4.02, 25.87], [-7.81, 2.07, 41.4], [-2.24, -3.28, 41.4], [-3.69, -2.34, 40.41], [-2.47, -5.02, 40.51], [-0.75, -2.39, 40.41], [-1.05, -5.9, 39.19], [-2.21, -1.43, 38.02], [-3.9, -4.12, 37.96], [-0.93, -4.12, 38.01], [-7.93, 2.11, 36.75], [-2.33, -3.19, 36.74], [-3.78, -2.33, 35.46], [-2.5, -5.0, 35.52], [-0.8, -2.32, 35.46], [-1.08, -5.89, 34.26], [-2.27, -1.4, 33.06], [-3.96, -4.09, 32.98], [-0.98, -4.08, 33.06], [-7.97, 2.14, 31.75], [-2.38, -3.16, 31.77], [-3.88, -2.32, 30.56], [-2.51, -4.97, 30.55], [-0.87, -2.31, 30.47], [-1.07, -5.84, 29.28], [-2.3, -1.29, 27.89], [-3.88, -3.98, 28.23], [-1.08, -4.1, 27.86], [-3.55, -0.61, 41.4], [-6.51, -0.6, 41.4], [-7.96, 0.34, 40.41], [-6.73, -2.34, 40.51], [-5.02, 0.29, 40.41], [-5.32, -3.22, 39.19], [-6.48, 1.25, 38.02], [-8.17, -1.44, 37.96], [-5.19, -1.44, 38.01], [-3.66, -0.57, 36.75], [-6.6, -0.51, 36.74], [-8.05, 0.35, 35.46], [-6.76, -2.32, 35.52], [-5.06, 0.36, 35.46], [-5.34, -3.21, 34.26], [-6.54, 1.3, 33.05], [-8.21, -1.4, 32.99], [-5.26, -1.41, 33.07], [-3.73, -0.54, 31.8], [-6.64, -0.46, 31.77], [-8.07, 0.37, 30.43], [-6.8, -2.31, 30.59], [-5.08, 0.4, 30.51], [-5.48, -3.2, 29.29], [-6.68, 1.36, 28.24], [-8.25, -1.34, 27.81], [-5.36, -1.27, 28.29], [-8.21, -3.29, 41.4], [-2.64, -8.64, 41.4], [-4.09, -7.7, 40.41], [-2.07, 0.34, 40.51], [-1.15, -7.75, 40.41], [-0.66, -0.54, 39.19], [-2.61, -6.79, 38.02], [-3.51, 1.24, 37.96], [-1.32, -9.48, 38.01], [-8.32, -3.25, 36.75], [-2.73, -8.55, 36.74], [-4.18, -7.69, 35.46], [-2.1, 0.36, 35.52], [-1.19, -7.68, 35.46], [-0.68, -0.53, 34.26], [-2.66, -6.75, 33.05], [-3.55, 1.28, 32.99], [-1.39, -9.45, 33.07], [-8.38, -3.22, 31.79], [-2.77, -8.51, 31.78], [-4.19, -7.69, 30.42], [-2.13, 0.36, 30.61], [-1.21, -7.64, 30.49], [-0.79, -0.53, 29.29], [-2.75, -6.68, 28.23], [-3.71, 1.24, 27.8], [-1.57, -9.32, 28.28], [-3.94, -5.97, 41.4], [-6.9, -5.96, 41.4], [-8.35, -5.02, 40.41], [-6.34, 3.02, 40.51], [-5.41, -5.07, 40.41], [-4.92, 2.14, 39.19], [-6.87, -4.11, 38.02], [-7.78, 3.92, 37.96], [-5.59, -6.8, 38.01], [-4.06, -5.93, 36.75], [-6.99, -5.87, 36.74], [-8.44, -5.01, 35.46], [-6.37, 3.04, 35.52], [-5.46, -5.0, 35.46], [-4.95, 2.15, 34.26], [-6.93, -4.08, 33.06], [-7.83, 3.95, 32.97], [-5.64, -6.76, 33.05], [-4.1, -5.91, 31.74], [-7.04, -5.85, 31.76], [-8.53, -4.99, 30.56], [-6.37, 3.06, 30.53], [-5.52, -4.98, 30.47], [-4.94, 2.21, 29.25], [-7.06, -4.02, 27.89], [-7.7, 4.07, 28.22], [-5.62, -6.7, 27.87]], "relaxed_positions_A": [[-7.32, 1.27, 6.61], [-4.57, -1.27, 6.6], [-8.92, -0.0, 7.57], [-4.66, -2.68, 7.42], [-8.61, 2.39, 8.36], [-3.29, -2.38, 8.36], [-2.03, -4.98, 9.14], [-1.34, -0.38, 9.15], [-1.68, -2.68, 10.01], [-3.37, -5.36, 10.02], [-3.56, -4.01, 10.91], [-8.34, 4.01, 10.91], [-2.78, -1.36, 11.63], [-0.59, -4.0, 11.64], [-4.66, -2.68, 12.52], [-8.92, 0.0, 12.52], [-4.29, -0.41, 13.41], [-7.61, 0.41, 13.41], [-0.37, -2.27, 14.15], [-2.99, -3.09, 14.15], [-3.37, -5.36, 15.04], [-1.68, -2.68, 15.04], [-1.88, -1.32, 15.93], [-1.48, -4.04, 15.93], [-7.04, 1.32, 16.67], [-4.86, -1.32, 16.67], [-0.39, -5.36, 17.56], [-4.66, -2.68, 17.56], [-8.55, 2.27, 18.45], [-3.35, -2.27, 18.45], [-2.06, -4.95, 19.18], [-1.31, -0.41, 19.18], [-1.68, -2.68, 20.08], [-3.37, -5.36, 20.08], [-3.57, -4.0, 20.96], [-8.33, 4.0, 20.96], [-2.75, -1.36, 21.74], [-0.62, -4.01, 21.73], [-4.65, -2.68, 22.58], [-0.39, -5.36, 22.63], [-4.28, -0.45, 23.52], [-7.63, 0.45, 23.52], [-0.39, -2.16, 24.17], [-2.98, -3.19, 24.17], [-3.36, -5.37, 25.15], [-1.68, -2.69, 25.01], [-2.01, -1.36, 25.91], [-1.35, -4.03, 25.87], [-2.16, -9.45, 6.61], [-7.16, 4.09, 6.6], [-2.97, -0.0, 7.57], [-7.24, 2.68, 7.42], [-3.44, -8.33, 8.36], [-5.88, 2.98, 8.36], [-4.61, 0.38, 9.14], [-4.71, -5.74, 9.15], [-5.05, -8.04, 10.01], [-5.95, 0.0, 10.02], [-6.14, 1.35, 10.91], [-3.18, -6.71, 10.91], [-6.15, -6.72, 11.63], [-3.17, 1.36, 11.64], [-7.24, 2.68, 12.52], [-2.97, 0.0, 12.52], [-7.65, -5.77, 13.41], [-1.66, 0.41, 13.41], [-3.74, -7.63, 14.15], [-5.58, 2.27, 14.15], [-5.95, 0.0, 15.04], [-5.05, -8.04, 15.04], [-5.25, -6.68, 15.93], [-4.07, 1.32, 15.93], [-1.88, -9.4, 16.67], [-7.44, 4.04, 16.67], [-2.97, 0.0, 17.56], [-7.24, 2.68, 17.56], [-3.39, -8.45, 18.45], [-5.93, 3.09, 18.45], [-4.64, 0.41, 19.18], [-4.68, -5.77, 19.18], [-4.27, 2.68, 20.08], [-5.95, 0.0, 20.08], [-6.15, 1.36, 20.96], [-3.17, -6.72, 20.95], [-6.13, -6.71, 21.73], [-3.19, 1.34, 21.73], [-7.25, 2.69, 22.58], [-2.97, -0.0, 22.64], [-7.64, -5.81, 23.54], [-1.68, 0.44, 23.55], [-3.76, -7.53, 24.12], [-5.58, 2.18, 24.14], [-5.96, 0.0, 25.15], [-5.06, -8.03, 24.97], [-5.37, -6.7, 25.84], [-3.92, 1.32, 25.79], [-4.74, -4.09, 6.61], [-1.99, -6.63, 6.6], [-6.34, -5.36, 7.57], [-2.08, -8.04, 7.42], [-6.03, -2.97, 8.36], [-0.71, -7.74, 8.36], [-7.98, -4.98, 9.14], [-7.29, -0.38, 9.15], [-7.63, -2.68, 10.01], [-9.32, -5.36, 10.02], [-0.98, -9.37, 10.91], [-5.76, -1.35, 10.91], [-8.73, -1.36, 11.63], [-6.53, -4.0, 11.64], [-2.08, -8.04, 12.52], [-6.34, -5.36, 12.52], [-1.7, -5.77, 13.41], [-5.03, -4.95, 13.41], [-6.32, -2.27, 14.15], [-8.94, -3.09, 14.15], [-0.79, -10.72, 15.04], [-7.63, -2.68, 15.04], [-7.83, -1.32, 15.93], [-7.43, -4.04, 15.93], [-4.46, -4.04, 16.67], [-2.28, -6.68, 16.67], [-6.34, -5.36, 17.56], [-2.08, -8.04, 17.56], [-5.97, -3.09, 18.45], [-0.77, -7.63, 18.45], [-8.01, -4.95, 19.18], [-7.26, -0.41, 19.18], [-7.63, -2.68, 20.08], [-0.79, -10.72, 20.08], [-0.99, -9.36, 20.95], [-5.75, -1.36, 20.96], [-8.71, -1.35, 21.73], [-6.57, -4.01, 21.74], [-2.08, -8.05, 22.57], [-6.35, -5.36, 22.64], [-1.69, -5.81, 23.52], [-5.04, -4.91, 23.53], [-6.32, -2.18, 24.16], [-8.91, -3.22, 24.11], [-9.31, -5.36, 25.2], [-7.64, -2.69, 24.96], [-8.03, -1.33, 25.77], [-7.32, -4.0, 25.88], [-7.78, 2.07, 41.38], [-2.21, -3.28, 41.38], [-3.66, -2.34, 40.4], [-2.43, -5.02, 40.5], [-0.72, -2.39, 40.4], [-1.01, -5.9, 39.18], [-2.18, -1.44, 38.0], [-3.87, -4.12, 37.95], [-0.89, -4.12, 38.0], [-7.89, 2.11, 36.73], [-2.3, -3.19, 36.73], [-3.74, -2.34, 35.45], [-2.46, -5.0, 35.51], [-0.76, -2.32, 35.44], [-1.04, -5.89, 34.24], [-2.27, -1.4, 33.05], [-3.95, -4.08, 32.95], [-0.97, -4.06, 33.03], [-7.97, 2.15, 31.73], [-2.37, -3.13, 31.74], [-3.85, -2.29, 30.52], [-2.49, -4.95, 30.54], [-0.85, -2.32, 30.41], [-1.07, -5.84, 29.29], [-2.34, -1.25, 27.91], [-3.87, -4.02, 28.25], [-1.03, -4.12, 27.9], [-3.51, -0.61, 41.38], [-6.47, -0.6, 41.38], [-7.92, 0.34, 40.4], [-6.69, -2.34, 40.5], [-4.98, 0.29, 40.4], [-5.28, -3.22, 39.18], [-6.44, 1.24, 38.0], [-8.13, -1.44, 37.95], [-5.16, -1.44, 38.0], [-3.63, -0.57, 36.73], [-6.56, -0.51, 36.73], [-8.01, 0.34, 35.45], [-6.72, -2.32, 35.51], [-5.03, 0.36, 35.44], [-5.31, -3.21, 34.24], [-6.53, 1.3, 33.04], [-8.2, -1.38, 32.97], [-5.24, -1.38, 33.06], [-3.71, -0.54, 31.79], [-6.62, -0.44, 31.78], [-8.04, 0.39, 30.44], [-6.78, -2.29, 30.6], [-5.06, 0.43, 30.51], [-5.49, -3.17, 29.26], [-6.69, 1.38, 28.25], [-8.33, -1.32, 27.75], [-5.47, -1.22, 28.31], [-8.17, -3.29, 41.38], [-2.6, -8.64, 41.38], [-4.05, -7.7, 40.4], [-2.04, 0.34, 40.5], [-1.11, -7.75, 40.4], [-0.62, -0.54, 39.18], [-2.57, -6.8, 38.0], [-3.47, 1.24, 37.95], [-1.28, -9.48, 38.0], [-8.28, -3.25, 36.73], [-2.69, -8.55, 36.73], [-4.14, -7.7, 35.45], [-2.06, 0.36, 35.51], [-1.15, -7.68, 35.44], [-0.65, -0.53, 34.24], [-2.66, -6.74, 33.03], [-3.54, 1.3, 32.97], [-1.37, -9.42, 33.07], [-8.37, -3.22, 31.8], [-2.74, -8.49, 31.78], [-4.17, -7.65, 30.45], [-2.12, 0.39, 30.6], [-1.18, -7.63, 30.49], [-0.79, -0.5, 29.29], [-2.79, -6.68, 28.25], [-3.73, 1.28, 27.79], [-1.63, -9.3, 28.3], [-3.9, -5.97, 41.38], [-6.87, -5.96, 41.38], [-8.31, -5.02, 40.4], [-6.3, 3.02, 40.5], [-5.37, -5.07, 40.4], [-4.89, 2.14, 39.18], [-6.84, -4.12, 38.0], [-7.74, 3.92, 37.95], [-5.55, -6.8, 38.0], [-4.02, -5.93, 36.73], [-6.96, -5.87, 36.73], [-8.4, -5.02, 35.45], [-6.33, 3.04, 35.51], [-5.42, -5.0, 35.44], [-4.91, 2.15, 34.24], [-6.92, -4.07, 33.05], [-7.82, 3.96, 32.95], [-5.63, -6.75, 33.04], [-4.1, -5.89, 31.73], [-7.03, -5.82, 31.76], [-8.51, -4.97, 30.54], [-6.36, 3.09, 30.53], [-5.52, -4.99, 30.43], [-4.93, 2.22, 29.27], [-7.09, -3.96, 27.92], [-7.67, 4.11, 28.24], [-5.61, -6.75, 27.9]], "largest_force_eV_per_A": 0.033}, "run_times": ["structure search with the learned potential PET-MAD and D3 (252 atoms): 703 s on 16 vCPUs (Intel Xeon).", "r²SCAN+rVV10 potentials and edges of a bulk crystal in our DFT code (12 atoms): 6 s on 16 vCPUs (AMD EPYC).", "HSE06 band edges of a bulk crystal in our DFT code (12 atoms): 11 s on 16 vCPUs (AMD EPYC).", "r²SCAN+rVV10 relaxation of a slab in our DFT code, 7 runs (108 to 252 atoms): 166 to 2,184 s each on 16 vCPUs (Intel Xeon).", "r²SCAN+rVV10 single point of a slab in our DFT code, 3 runs (252 atoms): 324 to 612 s each on 60 vCPUs (AMD EPYC, Intel Xeon).", "r²SCAN+rVV10 single point of a slab in our DFT code, 4 runs (108 to 144 atoms): 159 to 211 s each on 16 vCPUs (Intel Xeon)."]}